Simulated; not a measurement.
{"subject": "Diffusion of Al's own atoms along the Σ19 (331)[1-10] symmetric tilt boundary of Al (fcc)", "series": ["Solutes and the host's own atoms diffusing along the Σ19 (331)[1-10] symmetric tilt boundary of Al (fcc), in which the moving element changes", "Diffusion of the host's own atoms along grain boundaries of Al (fcc), in which the boundary changes", "Diffusion of the host's own atoms along the Σ19 (331)[1-10] symmetric tilt boundary of metals, in which the host changes"], "method": "Plane-wave PAW r²SCAN, at a cutoff of 300 eV, with no spin–orbit coupling, zero-point energy, tunnelling or entropy. The periodic cell has 150 sites and one defect, 9.4 Å from its images. Its size is fixed, as are the atoms at its second boundary, 14.2 Å away. The perfect crystal's cell has 108 sites, and meshes that are about as dense. A learned potential proposed the defect's forms and the hops between them, some of several atoms at once, within about 4.5 Å of the boundary. An optimiser of ours then relaxed on r²SCAN's forces the forms that might be lowest, and the forms and saddles of the lowest routes, aiming at 0.03 eV/Å, on 4 k-points and with a Gaussian smearing of 0.25 eV. Those runs had no spin. Hops in which atoms pass from site to site in a ring round the cell were left out. Each relaxed hop was traced from end to end, in steps that move no atom by more than about 1 Å, so a short one may have no points but its ends and its top. No frequencies were calculated. Each energy is a single point on 22 k-points, with a search for lower electronic states, extrapolated from a smearing of 0.15 eV. There the program solves a few k-points and interpolates to the rest, and the search's trials take a coarser mesh. The other methods are such single points on r²SCAN's deciding structures, on 22 k-points, scaled to their own volume of Al: PBEsol (300 eV, lengths × 1.0048) and RPBE (300 eV, lengths × 1.0177). Lengths, charges and moments are r²SCAN's. A route is a chain of hops that carries the defect on without end, at least partly along the named direction, and its migration barrier is its highest point over that defect's lowest form. An activation energy adds the cost of forming that defect, with the host's atoms taken from or given to the perfect crystal.", "known_errors": "In random cases without a gap, a second search, twice as hard and on another potential, changed the easiest direction's value by 0.03 eV on average (2% of the mean value), and by over 0.1 eV in 4 of 32, and the other direction's by 0.02 eV on average (1% of the mean value), and by over 0.1 eV in 3 of 32. In tests, mostly of metals' grain boundaries, a new search in a cell of about twice the area changed the easiest direction's value by 0.15 eV on average (8% of the mean value), and by over 0.1 eV in 7 of 12, and the other direction's by 0.13 eV on average (6% of the mean value), and by over 0.1 eV in 3 of 11. One ordered boundary or interface at 0 K isn't a real one, which is more disordered and has many routes.", "lab_check": "This sort missed its lab check, of activation energies in metals. Differences between guests in one metal were off by 0.41 eV, or 148% of their measured size. Differences between metals' self-diffusion were off by 0.50 eV, or 54% of their measured size. Most guests' measurements are of the triple product, which includes segregation, and were compared with the route's top over the guest in the perfect crystal. The median of three of our higher-energy boundaries stood for a polycrystal. Each was taken in its easiest direction, though a real polycrystal needs the harder ones too.", "clean_boundary": {"method": "r²SCAN", "crystal": "fcc", "sigma": 19, "disorientation_deg": 26.53, "energy_J_m2": 0.6, "excess_volume_A": 0.47, "work_of_separation_J_m2": 1.59, "roomiest_hole_radius_A": 2.24, "roomiest_hole_radius_in_the_bulk_A": 2.0, "repeat_in_coincidence_cells": 1, "found_by": "A search of 1,290 trials on interatomic potentials, ranked by the learned PET-MAD, varied the grains' slide, the boundary's number of atoms and its repeat, at the crystal's composition. r²SCAN relaxed the lowest candidates, and this is the lowest of those that ended soundly, or the simplest that ties with it. Another form lies within 3% of its energy."}, "doubts": ["Some of these results are doubtful; see the notes after them."], "in_the_perfect_crystal": [{"defect": "the Al vacancy", "searched": {"PET-MAD": {"starts": 5, "forms": 1, "paths": 1}, "r²SCAN": {"forms": 1, "paths": 1}}, "forms": [{"form": "A", "emptiest_Al_site_before_it_was_emptied": {"neighbours_A": {"Al": [2.82, 2.82, 2.82, 2.82, 2.82, 2.82, 2.82, 2.82, 2.82, 2.82, 2.82, 2.82]}, "next_atom_beyond_those_A": 3.99, "Voronoi_volume_A3": 15.9}, "nearest_atom_to_that_site_now_A": 2.78, "over_the_lowest_form_eV": {"r²SCAN": 0.0}}], "formation_energy_eV": {"r²SCAN": 0.74, "PBEsol": 0.76, "RPBE": 0.65}, "main_hops": [{"hop": 1, "between_forms": ["A", "A"], "atoms_that_move_A": [["Al", 2.74]], "Al_at_the_top": {"neighbours_A": {"Al": [2.58, 2.59, 2.59, 2.59, 3.06, 3.06, 3.06, 3.06]}, "next_atom_beyond_those_A": 3.7, "Voronoi_volume_A3": 19.9}, "top_over_its_two_ends_eV": {"r²SCAN": [0.77, 0.77]}, "top_over_the_lowest_form_eV": {"r²SCAN": 0.77}}], "lowest_route_in_any_direction": {"hops_in_a_repeat": 1, "repeat_A": 2.83, "highest_hop": 1, "migration_barrier_eV": {"r²SCAN": 0.77, "PBEsol": 0.63, "RPBE": 0.6}}}, {"defect": "the Al interstitial", "searched": {"PET-MAD": {"starts": 32, "forms": 1, "paths": 62}, "r²SCAN": {"forms": 1, "paths": 1, "further_tops_looked_at": 1}}, "forms": [{"form": "A", "Al_atom_farthest_off_a_site": {"neighbours_A": {"Al": [2.35, 2.48, 2.49, 2.49, 2.49, 2.78, 2.93, 2.93, 2.94, 2.95]}, "next_atom_beyond_those_A": 4.03, "Voronoi_volume_A3": 14.0, "from_the_nearest_Al_site_A": 1.18}, "host_atoms_well_off_their_sites": 2, "over_the_lowest_form_eV": {"r²SCAN": 0.0}}], "formation_energy_eV": {"r²SCAN": 3.59, "PBEsol": 3.03, "RPBE": 2.84}, "main_hops": [{"hop": 1, "between_forms": ["A", "A"], "atoms_that_move_A": [["Al", 1.16], ["Al", 0.9], ["Al", 0.9]], "Al_at_the_top": {"neighbours_A": {"Al": [2.39, 2.39, 2.47, 2.47, 2.58, 2.58, 2.87, 2.88]}, "next_atom_beyond_those_A": 3.49, "Voronoi_volume_A3": 14.0}, "top_over_its_two_ends_eV": {"r²SCAN": [0.14, 0.14]}, "top_over_the_lowest_form_eV": {"r²SCAN": 0.14}}], "lowest_route_in_any_direction": {"hops_in_a_repeat": 2, "repeat_A": 3.99, "highest_hop": 1, "migration_barrier_eV": {"r²SCAN": 0.14, "PBEsol": 0.11, "RPBE": 0.11}}}], "at_the_boundary": [{"defect": "the Al vacancy", "searched": {"PET-MAD": {"starts": 25, "forms": 6, "paths": 20}, "r²SCAN": {"forms": 6, "paths": 4, "further_tops_looked_at": 3}}, "forms": [{"form": "A", "emptiest_Al_site_before_it_was_emptied": {"height_A": 1.3, "neighbours_A": {"Al": [2.59, 2.72, 2.74, 2.74, 2.78, 2.78, 2.82, 2.82, 2.93, 2.93]}, "next_atom_beyond_those_A": 3.83, "Voronoi_volume_A3": 16.9}, "nearest_atom_to_that_site_now_A": 2.27, "over_the_lowest_form_eV": {"r²SCAN": 0.0}}, {"form": "B", "emptiest_Al_site_before_it_was_emptied": {"height_A": 3.93, "neighbours_A": {"Al": [2.72, 2.78, 2.78, 2.81, 2.81, 2.81, 2.82, 2.82, 2.89, 2.89, 2.95, 2.95]}, "next_atom_beyond_those_A": 3.92, "Voronoi_volume_A3": 16.1}, "nearest_atom_to_that_site_now_A": 2.59, "over_the_lowest_form_eV": {"r²SCAN": 0.13}}, {"form": "C", "emptiest_Al_site_before_it_was_emptied": {"height_A": 2.97, "neighbours_A": {"Al": [2.74, 2.74, 2.8, 2.8, 2.82, 2.82, 2.82, 2.82, 2.83, 2.89, 2.89, 3.03]}, "next_atom_beyond_those_A": 3.94, "Voronoi_volume_A3": 16.0}, "nearest_atom_to_that_site_now_A": 2.6, "over_the_lowest_form_eV": {"r²SCAN": 0.15}}, {"form": "D", "emptiest_Al_site_before_it_was_emptied": {"height_A": 1.92, "neighbours_A": {"Al": [2.78, 2.78, 2.82, 2.82, 2.82, 2.82, 2.89, 2.89, 2.93, 2.95, 2.95]}, "next_atom_beyond_those_A": 3.84, "Voronoi_volume_A3": 17.7}, "nearest_atom_to_that_site_now_A": 2.72, "over_the_lowest_form_eV": {"r²SCAN": 0.2}}, {"form": "E", "emptiest_Al_site_before_it_was_emptied": {"height_A": 4.79, "neighbours_A": {"Al": [2.78, 2.78, 2.8, 2.8, 2.82, 2.82, 2.84, 2.84, 2.84, 2.85, 2.85, 2.93]}, "next_atom_beyond_those_A": 3.99, "Voronoi_volume_A3": 16.0}, "nearest_atom_to_that_site_now_A": 2.7, "over_the_lowest_form_eV": {"r²SCAN": 0.24}}], "formation_energy_eV": {"r²SCAN": 0.56, "PBEsol": 0.57, "RPBE": 0.51}, "main_hops": [{"hop": 1, "between_forms": ["A", "A"], "atoms_that_move_A": [["Al", 2.71]], "Al_at_the_top": {"height_A": 1.15, "neighbours_A": {"Al": [2.55, 2.6, 2.68, 2.69, 2.74, 2.97, 2.97]}, "next_atom_beyond_those_A": 3.59, "Voronoi_volume_A3": 19.9}, "top_over_its_two_ends_eV": {"r²SCAN": [0.32, 0.32]}, "top_over_the_lowest_form_eV": {"r²SCAN": 0.32}}, {"hop": 2, "between_forms": ["A", "D"], "atoms_that_move_A": [["Al", 2.68]], "Al_at_the_top": {"height_A": 1.13, "neighbours_A": {"Al": [2.62, 2.65, 2.68, 2.78, 3.04, 3.26, 3.26]}, "next_atom_beyond_those_A": 3.32, "Voronoi_volume_A3": 21.5}, "top_over_its_two_ends_eV": {"r²SCAN": [0.44, 0.24]}, "top_over_the_lowest_form_eV": {"r²SCAN": 0.44}}, {"hop": 3, "between_forms": ["A", "C"], "atoms_that_move_A": [["Al", 2.56]], "Al_at_the_top": {"height_A": 2.07, "neighbours_A": {"Al": [2.6, 2.62, 2.66, 2.68, 2.87, 3.06, 3.22, 3.22, 3.24]}, "next_atom_beyond_those_A": 3.4, "Voronoi_volume_A3": 19.5}, "top_over_its_two_ends_eV": {"r²SCAN": [0.61, 0.47]}, "top_over_the_lowest_form_eV": {"r²SCAN": 0.61}}, {"hop": 4, "between_forms": ["C", "D"], "atoms_that_move_A": [["Al", 2.69]], "Al_at_the_top": {"height_A": 2.38, "neighbours_A": {"Al": [2.59, 2.62, 2.67, 2.69, 2.85, 3.06, 3.14, 3.18]}, "next_atom_beyond_those_A": 3.43, "Voronoi_volume_A3": 20.6}, "top_over_its_two_ends_eV": {"r²SCAN": [0.55, 0.5]}, "top_over_the_lowest_form_eV": {"r²SCAN": 0.7}}], "lowest_route_along_[1-10]": {"hops_in_a_repeat": 1, "repeat_A": {"[1-10]": 2.82, "[11-6]": 0.0}, "highest_hop": 1, "migration_barrier_eV": {"r²SCAN": 0.32, "PBEsol": 0.26, "RPBE": 0.25}}, "lowest_route_along_[11-6]": {"hops_in_a_repeat": 3, "repeat_A": {"[1-10]": 4.24, "[11-6]": 6.16}, "highest_hop": 4, "migration_barrier_eV": {"r²SCAN": 0.7, "PBEsol": 0.64, "RPBE": 0.56}}}, {"defect": "the Al interstitial", "searched": {"PET-MAD": {"starts": 62, "forms": 5, "paths": 27}, "r²SCAN": {"forms": 4, "paths": 2, "further_tops_looked_at": 1}}, "forms": [{"form": "A", "Al_atom_farthest_off_a_site": {"height_A": 0.0, "neighbours_A": {"Al": [2.5, 2.5, 2.6, 2.6, 2.67, 2.77, 2.77, 2.82, 3.13, 3.13]}, "next_atom_beyond_those_A": 3.78, "Voronoi_volume_A3": 15.5, "from_the_nearest_Al_site_A": 2.05}, "host_atoms_well_off_their_sites": 1, "over_the_lowest_form_eV": {"r²SCAN": 0.0}}, {"form": "B", "Al_atom_farthest_off_a_site": {"height_A": 0.41, "neighbours_A": {"Al": [2.6, 2.61, 2.64, 2.66, 2.73, 2.8, 2.81, 2.9, 2.93]}, "next_atom_beyond_those_A": 3.27, "Voronoi_volume_A3": 16.6, "from_the_nearest_Al_site_A": 1.61}, "host_atoms_well_off_their_sites": 3, "over_the_lowest_form_eV": {"r²SCAN": 0.42}}, {"form": "C", "Al_atom_farthest_off_a_site": {"height_A": 0.2, "neighbours_A": {"Al": [2.51, 2.56, 2.61, 2.69, 2.73, 2.76, 2.94, 2.95, 3.03, 3.09]}, "next_atom_beyond_those_A": 3.79, "Voronoi_volume_A3": 16.5, "from_the_nearest_Al_site_A": 1.95}, "host_atoms_well_off_their_sites": 3, "over_the_lowest_form_eV": {"r²SCAN": 0.7}}, {"form": "D", "Al_atom_farthest_off_a_site": {"height_A": 0.01, "neighbours_A": {"Al": [2.51, 2.53, 2.57, 2.62, 2.62, 2.77, 2.9, 2.91, 2.95, 3.02]}, "next_atom_beyond_those_A": 3.99, "Voronoi_volume_A3": 15.4, "from_the_nearest_Al_site_A": 2.09}, "host_atoms_well_off_their_sites": 2, "over_the_lowest_form_eV": {"r²SCAN": 0.81}}], "formation_energy_eV": {"r²SCAN": 0.5, "PBEsol": 0.39, "RPBE": 0.37}, "main_hops": [{"hop": 1, "between_forms": ["A", "A"], "atoms_that_move_A": [["Al", 2.82]], "Al_at_the_top": {"height_A": 0.0, "neighbours_A": {"Al": [2.51, 2.54, 2.55, 2.63, 2.63, 2.64, 2.64]}, "next_atom_beyond_those_A": 3.41, "Voronoi_volume_A3": 16.3}, "top_over_its_two_ends_eV": {"r²SCAN": [0.3, 0.3]}, "top_over_the_lowest_form_eV": {"r²SCAN": 0.3}}, {"hop": 2, "between_forms": ["A", "A"], "atoms_that_move_A": [["Al", 2.69], ["Al", 2.41], ["Al", 2.41]], "Al_at_the_top": {"height_A": 0.84, "neighbours_A": {"Al": [2.57, 2.63, 2.68, 2.69, 2.7, 2.71, 2.9, 2.91, 3.09]}, "next_atom_beyond_those_A": 3.59, "Voronoi_volume_A3": 17.0}, "top": "A saddle that converged only to 0.05 eV/Å.", "top_over_its_two_ends_eV": {"r²SCAN": [0.68, 0.68]}, "top_over_the_lowest_form_eV": {"r²SCAN": 0.68}}], "lowest_route_along_[1-10]": {"hops_in_a_repeat": 1, "repeat_A": {"[1-10]": 2.82, "[11-6]": 0.0}, "highest_hop": 1, "migration_barrier_eV": {"r²SCAN": 0.3, "PBEsol": 0.27, "RPBE": 0.26}}, "lowest_route_along_[11-6]": {"hops_in_a_repeat": 1, "repeat_A": {"[1-10]": 1.41, "[11-6]": 6.16}, "highest_hop": 2, "migration_barrier_eV": {"r²SCAN": 0.68, "PBEsol": 0.55, "RPBE": 0.5}}}], "result": {"in the perfect crystal": {"carried_in_r²SCAN_by": "the Al vacancy", "activation_energy_eV": {"r²SCAN": 1.52, "PBEsol": 1.39, "RPBE": 1.24}}, "along [1-10]": {"carried_in_r²SCAN_by": "the Al interstitial", "activation_energy_eV": {"r²SCAN": 0.8, "PBEsol": 0.66, "RPBE": 0.63}}, "along [11-6]": {"carried_in_r²SCAN_by": "the Al interstitial", "activation_energy_eV": {"r²SCAN": 1.18, "PBEsol": 0.93, "RPBE": 0.87}}, "easiest_direction_less_the_perfect_crystal_eV": {"r²SCAN": -0.71, "PBEsol": -0.73, "RPBE": -0.61}, "agreement": "The methods agree on the sign. In r²SCAN, PBEsol and RPBE the activation energy is lower along the boundary. They span 0.12 eV, or 16% of the largest.", "log10_rates": {"about": "The common logarithm of (kT/h) exp(−E/kT), per second, with that activation energy as E. The prefactor is assumed, and entropies and correlation are left out, so it may be off by a few powers of ten.", "at_100_C": {"easiest direction": {"r²SCAN": 2.1, "PBEsol": 4.0, "RPBE": 4.4, "spread": 2.3}, "perfect crystal": {"r²SCAN": -7.6, "PBEsol": -5.9, "RPBE": -3.9, "spread": 3.7}}, "at_400_C": {"easiest direction": {"r²SCAN": 7.2, "PBEsol": 8.2, "RPBE": 8.4, "spread": 1.2}, "perfect crystal": {"r²SCAN": 1.8, "PBEsol": 2.7, "RPBE": 3.9, "spread": 2.1}}}}, "structures": {"of": "the Al interstitial, at the boundary, relaxed in r²SCAN", "cell_A": [[7.0616, -6.1562, 0.0], [7.0616, 6.1562, 0.0], [0.0, 0.0, 28.4413]], "boundary_at_z_A": 14.22, "symbols": "Al Al Al Al Al Al Al Al Al Al Al Al Al Al Al Al Al Al Al Al Al Al Al Al Al Al Al Al Al Al Al Al Al Al Al Al Al Al Al Al Al Al Al Al Al Al Al Al Al Al Al Al Al Al Al Al Al Al Al Al Al Al Al Al Al Al Al Al Al Al Al Al Al Al Al Al Al Al Al Al Al Al Al Al Al Al Al Al Al Al Al Al Al Al Al Al Al Al Al Al Al Al Al Al Al Al Al Al Al Al Al Al Al Al Al Al Al Al Al Al Al Al Al Al Al Al Al Al Al Al Al Al Al Al Al Al Al Al Al Al Al Al Al Al Al Al Al Al Al Al Al", "lowest_form_A": [[1.41, 4.58, 0.0], [1.41, 0.63, 1.3], [0.0, 2.94, 1.92], [0.0, 2.94, 26.52], [1.41, 0.63, 27.14], [4.24, 4.58, 0.0], [4.24, 0.63, 1.3], [2.82, 2.94, 1.92], [2.82, 2.94, 26.52], [4.24, 0.63, 27.14], [7.06, 4.58, 0.0], [7.06, 0.63, 1.3], [5.65, 2.94, 1.92], [5.65, 2.94, 26.52], [7.06, 0.63, 27.14], [9.89, 4.58, 0.0], [9.89, 0.63, 1.3], [8.47, 2.94, 1.92], [8.47, 2.94, 26.52], [9.89, 0.63, 27.14], [12.71, 4.58, 0.0], [12.71, 0.63, 1.3], [11.3, 2.94, 1.92], [11.3, 2.94, 26.52], [12.71, 0.63, 27.14], [1.41, 5.14, 2.96], [1.42, 1.31, 3.91], [0.0, 3.55, 4.77], [1.42, 5.82, 5.69], [1.43, 1.95, 6.64], [0.01, 4.2, 7.52], [0.01, 0.35, 8.45], [1.43, 2.61, 9.39], [0.02, 4.84, 10.26], [0.03, 1.04, 11.23], [1.43, 3.22, 12.26], [0.05, 5.55, 12.91], [0.08, 1.58, 14.22], [0.05, 5.55, 15.53], [1.43, 3.22, 16.18], [0.03, 1.04, 17.22], [0.02, 4.84, 18.18], [1.43, 2.61, 19.05], [0.01, 0.35, 19.99], [0.01, 4.2, 20.92], [1.43, 1.95, 21.81], [1.42, 5.82, 22.75], [0.0, 3.55, 23.67], [1.42, 1.31, 24.53], [1.41, 5.14, 25.48], [4.24, 5.14, 2.96], [4.24, 1.31, 3.91], [2.83, 3.56, 4.77], [4.25, 5.83, 5.7], [4.25, 1.96, 6.63], [2.84, 4.21, 7.52], [2.85, 0.34, 8.45], [4.26, 2.62, 9.38], [2.85, 4.84, 10.26], [2.85, 1.03, 11.19], [4.28, 3.21, 12.25], [2.87, 5.52, 12.91], [2.88, 1.66, 14.22], [2.87, 5.52, 15.53], [4.28, 3.21, 16.19], [2.85, 1.03, 17.25], [2.85, 4.84, 18.18], [4.26, 2.61, 19.06], [2.85, 0.34, 19.99], [2.84, 4.21, 20.92], [4.25, 1.95, 21.81], [4.25, 5.83, 22.75], [2.83, 3.56, 23.67], [4.24, 1.31, 24.53], [4.24, 5.14, 25.48], [7.06, 5.14, 2.96], [7.06, 1.31, 3.91], [5.66, 3.56, 4.77], [7.07, 5.84, 5.7], [7.08, 1.95, 6.63], [5.67, 4.21, 7.52], [5.68, 0.34, 8.44], [7.1, 2.62, 9.37], [5.68, 4.84, 10.26], [5.72, 1.05, 11.16], [7.11, 3.2, 12.23], [5.73, 5.49, 12.91], [5.73, 1.67, 14.22], [5.73, 5.49, 15.53], [7.11, 3.2, 16.22], [5.72, 1.05, 17.29], [5.68, 4.84, 18.19], [7.1, 2.62, 19.08], [5.68, 0.34, 20.0], [5.67, 4.21, 20.92], [7.08, 1.95, 21.82], [7.07, 5.84, 22.75], [5.66, 3.56, 23.67], [7.06, 1.31, 24.53], [7.06, 5.14, 25.48], [9.89, 5.14, 2.96], [9.89, 1.31, 3.9], [8.48, 3.56, 4.76], [9.89, 5.83, 5.69], [9.9, 1.94, 6.6], [8.49, 4.22, 7.5], [8.49, 0.32, 8.44], [9.91, 2.58, 9.26], [8.48, 4.9, 10.21], [8.51, 0.97, 11.17], [9.86, 3.19, 11.83], [8.54, 5.53, 12.9], [8.54, 1.58, 14.22], [8.54, 5.53, 15.55], [9.86, 3.19, 16.61], [8.51, 0.97, 17.28], [8.48, 4.9, 18.23], [9.91, 2.58, 19.19], [8.49, 0.32, 20.0], [8.49, 4.22, 20.94], [9.9, 1.94, 21.84], [9.89, 5.83, 22.75], [8.48, 3.56, 23.68], [9.89, 1.31, 24.54], [9.89, 5.14, 25.48], [12.71, 5.14, 2.96], [12.72, 1.31, 3.91], [11.3, 3.56, 4.76], [12.72, 5.83, 5.69], [12.72, 1.95, 6.64], [11.32, 4.22, 7.5], [11.32, 0.32, 8.45], [12.73, 2.61, 9.4], [11.34, 4.88, 10.23], [11.35, 0.98, 11.2], [12.68, 3.24, 12.32], [11.42, 5.71, 12.88], [11.42, 1.41, 14.22], [11.42, 5.71, 15.57], [12.68, 3.24, 16.12], [11.35, 0.98, 17.24], [11.34, 4.88, 18.21], [12.73, 2.61, 19.04], [11.32, 0.32, 19.99], [11.32, 4.22, 20.94], [12.72, 1.95, 21.81], [12.72, 5.83, 22.75], [11.3, 3.56, 23.68], [12.72, 1.31, 24.53], [12.71, 5.14, 25.48], [10.26, 3.81, 14.22]], "top_of_the_easiest_route_A": [[1.41, 4.58, 0.0], [1.41, 0.63, 1.3], [0.0, 2.94, 1.92], [0.0, 2.94, 26.52], [1.41, 0.63, 27.14], [4.24, 4.58, 0.0], [4.24, 0.63, 1.3], [2.82, 2.94, 1.92], [2.82, 2.94, 26.52], [4.24, 0.63, 27.14], [7.06, 4.58, 0.0], [7.06, 0.63, 1.3], [5.65, 2.94, 1.92], [5.65, 2.94, 26.52], [7.06, 0.63, 27.14], [9.89, 4.58, 0.0], [9.89, 0.63, 1.3], [8.47, 2.94, 1.92], [8.47, 2.94, 26.52], [9.89, 0.63, 27.14], [12.71, 4.58, 0.0], [12.71, 0.63, 1.3], [11.3, 2.94, 1.92], [11.3, 2.94, 26.52], [12.71, 0.63, 27.14], [1.42, 5.14, 2.96], [1.42, 1.31, 3.91], [0.01, 3.56, 4.77], [1.43, 5.83, 5.7], [1.43, 1.96, 6.63], [0.02, 4.22, 7.52], [0.03, 0.34, 8.44], [1.45, 2.62, 9.37], [0.04, 4.85, 10.25], [0.01, 1.05, 11.15], [1.46, 3.18, 12.23], [0.0, 5.45, 12.89], [0.02, 1.69, 14.22], [0.0, 5.44, 15.55], [1.46, 3.18, 16.22], [0.01, 1.04, 17.29], [0.04, 4.84, 18.2], [1.45, 2.61, 19.08], [0.03, 0.34, 20.0], [0.02, 4.21, 20.93], [1.43, 1.95, 21.81], [1.43, 5.83, 22.74], [0.01, 3.55, 23.67], [1.42, 1.31, 24.53], [1.42, 5.14, 25.48], [4.24, 5.14, 2.96], [4.25, 1.31, 3.91], [2.84, 3.56, 4.77], [4.25, 5.83, 5.7], [4.26, 1.96, 6.63], [2.85, 4.22, 7.52], [2.86, 0.34, 8.44], [4.29, 2.62, 9.37], [2.86, 4.85, 10.25], [2.91, 1.05, 11.15], [4.31, 3.2, 12.24], [2.92, 5.45, 12.89], [2.91, 1.69, 14.22], [2.92, 5.44, 15.55], [4.31, 3.2, 16.2], [2.91, 1.04, 17.29], [2.86, 4.84, 18.19], [4.29, 2.61, 19.07], [2.86, 0.34, 20.0], [2.85, 4.21, 20.93], [4.26, 1.95, 21.81], [4.25, 5.83, 22.75], [2.84, 3.56, 23.67], [4.25, 1.31, 24.53], [4.24, 5.14, 25.48], [7.06, 5.14, 2.96], [7.07, 1.31, 3.91], [5.66, 3.56, 4.77], [7.08, 5.83, 5.69], [7.08, 1.95, 6.62], [5.68, 4.22, 7.51], [5.69, 0.34, 8.45], [7.1, 2.6, 9.35], [5.68, 4.87, 10.24], [5.71, 1.0, 11.2], [7.07, 3.24, 12.06], [5.71, 5.56, 12.91], [5.74, 1.64, 14.22], [5.71, 5.55, 15.53], [7.07, 3.23, 16.38], [5.71, 0.99, 17.24], [5.68, 4.86, 18.2], [7.1, 2.59, 19.09], [5.69, 0.33, 20.0], [5.68, 4.21, 20.93], [7.08, 1.95, 21.82], [7.08, 5.83, 22.75], [5.66, 3.56, 23.68], [7.07, 1.31, 24.53], [7.06, 5.14, 25.48], [9.89, 5.14, 2.96], [9.9, 1.31, 3.91], [8.48, 3.56, 4.76], [9.9, 5.83, 5.69], [9.91, 1.95, 6.62], [8.5, 4.22, 7.51], [8.51, 0.33, 8.46], [9.92, 2.6, 9.35], [8.51, 4.89, 10.24], [8.52, 0.98, 11.22], [9.97, 3.24, 12.05], [8.52, 5.79, 12.87], [8.52, 1.12, 14.22], [8.52, 5.79, 15.58], [9.97, 3.23, 16.39], [8.52, 0.97, 17.23], [8.51, 4.88, 18.21], [9.92, 2.59, 19.1], [8.51, 0.32, 19.99], [8.5, 4.21, 20.93], [9.91, 1.95, 21.82], [9.9, 5.83, 22.75], [8.48, 3.55, 23.68], [9.9, 1.31, 24.53], [9.89, 5.14, 25.48], [12.71, 5.14, 2.96], [12.72, 1.32, 3.91], [11.31, 3.56, 4.77], [12.73, 5.83, 5.7], [12.73, 1.96, 6.63], [11.32, 4.22, 7.51], [11.32, 0.34, 8.45], [12.73, 2.62, 9.37], [11.35, 4.87, 10.24], [11.33, 1.0, 11.2], [12.73, 3.2, 12.24], [11.34, 5.56, 12.91], [11.3, 1.64, 14.22], [11.34, 5.55, 15.53], [12.74, 3.2, 16.21], [11.33, 0.99, 17.24], [11.35, 4.86, 18.2], [12.73, 2.61, 19.07], [11.33, 0.33, 19.99], [11.32, 4.21, 20.93], [12.73, 1.95, 21.81], [12.73, 5.83, 22.75], [11.31, 3.56, 23.68], [12.72, 1.31, 24.53], [12.71, 5.14, 25.48], [8.54, 3.63, 14.22]]}, "notes_on_the_results": {"doubts": ["For the Al interstitial, at the boundary: its highest hop along [11-6] moves 3 atoms at once, by 7.5 Å in all, in a cell only 9.4 Å wide, so its barrier may depend on that width."]}, "run_times": ["search for forms and paths on the learned potential PET-MAD, 2 runs (149 to 151 atoms): 292 to 723 s each on 16 vCPUs (AMD EPYC).", "r²SCAN relaxations of forms, paths and saddles in the DFT code, 18 runs (107 to 151 atoms): 49 to 3,085 s each on 8 vCPUs (AMD EPYC, Intel Xeon).", "search for forms and paths on the learned potential PET-MAD, 11 runs (107 to 151 atoms): 2 to 695 s each on 8 vCPUs (AMD EPYC, Intel Xeon).", "r²SCAN single point, with a search for lower electronic states, in the DFT code, 10 runs (149 to 150 atoms): 118 to 386 s each on 16 vCPUs (AMD EPYC, Intel Xeon).", "PBEsol stresses of the perfect crystal, for its lattice, in the DFT code (1 atoms): 4 s on 16 vCPUs (AMD EPYC).", "PBEsol single point, with a search for lower electronic states, in the DFT code, 6 runs (149 to 151 atoms): 12 to 23 s each on one H100.", "RPBE stresses of the perfect crystal, for its lattice, in the DFT code (1 atoms): 4 s on 16 vCPUs (AMD EPYC).", "RPBE single point, with a search for lower electronic states, in the DFT code, 6 runs (149 to 151 atoms): 12 to 16 s each on one H100.", "r²SCAN single point, with a search for lower electronic states, in the DFT code, 6 runs (151 atoms): 14 to 25 s each on one H100.", "PBEsol single point, with a search for lower electronic states, in the DFT code (150 atoms): 96 s on 16 vCPUs (AMD EPYC).", "RPBE single point, with a search for lower electronic states, in the DFT code (150 atoms): 98 s on 16 vCPUs (Intel Xeon).", "r²SCAN single point, with a search for lower electronic states, in the DFT code, 5 runs (107 to 109 atoms): 74 to 95 s each on 8 vCPUs (AMD EPYC).", "PBEsol single point, with a search for lower electronic states, in the DFT code, 5 runs (107 to 109 atoms): 36 to 44 s each on 8 vCPUs (AMD EPYC).", "RPBE single point, with a search for lower electronic states, in the DFT code, 5 runs (107 to 109 atoms): 38 to 50 s each on 8 vCPUs (AMD EPYC)."]}